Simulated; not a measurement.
{"formula": "Fr2AgCuF6", "space_group": "I4/mmm", "property": "altermagnetism and spin splitting", "method": {"name": "r²SCAN", "program": "dft", "known_error": "Its classing of a given order agreed with a second analysis for all 137 antiferromagnets in our tests, so it is as sure as the calculated order and structure."}, "notes": ["In the calculated order, spins are opposed in all of the Cu–Cu pairs at 6.19 Å and in none at 6.30 Å. The real crystal's pattern can be another.", "The values leave out spin–orbit coupling.", "The remaining notes are on the crystal's structure and ground state.", "Nearly all the compounds of Fr from which the hull is built are copies of like elements' compounds, so a missing competing phase is likelier than usual.", "r²SCAN can choose the wrong magnetic order, or give one to a crystal that really has none."], "caution": "The crystal's structure or ground state is in some doubt; see the notes after the results.", "structure": {"cell": {"a": 6.299, "c": 8.596}, "sites": [["Fr", "4d", 0, 0.5, 0.25], ["Ag", "2a", 0, 0, 0], ["Cu", "2b", 0, 0, 0.5], ["F", "4e", 0, 0, 0.2715], ["F", "8h", 0.2832, 0.2832, 0]], "relaxed_in": "r²SCAN", "starting_structure": "a guess, made by putting other elements into another crystal's structure, with its cell estimated from like compounds, by learned potentials and a fit to DFT's volumes"}, "values": {"is_altermagnet": false, "largest_spin_moment_within_a_sphere_μB": 1.1}, "ground_state": {"method": "r²SCAN", "program": "dft", "energy_above_hull_meV_per_atom": 0, "magnetic_order": "antiferromagnetic"}, "notes_on_the_results": {"notes": ["It isn't an altermagnet, since a translation takes one spin's atoms to the other's, which makes the two spins' bands the same at every k-point. None of the orders that were searched is one.", "The remaining notes are on the crystal's structure and ground state.", "Without a U, the gap in r²SCAN of a compound with moments on an open d shell can be several times too narrow."]}}